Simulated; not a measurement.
{"formula": "GaCrTi3Se8", "space_group": "R3m", "property": "Bader charges", "method": {"name": "r²SCAN, with Bader's analysis of the density", "program": "our DFT code", "known_error": "In our tests on over 100 crystals, our DFT code's and VASP's mean charges of an element differed by 0.01 e in the median, and by about 0.3 e at most, in perchlorates, where our DFT code's match a calculation with all the electrons."}, "notes": ["Sites are numbered by element in the order of the structure's list, and are given only where an element's atoms differ by 0.05 e or more.", "A Bader charge is not an oxidation state: in a salt it's usually smaller, and in an alloy it also counts how the atoms share the space.", "Our own script averages the atoms' charges, and gives any maximum of the density on a bond between two like atoms of a non-metal or metalloid to those atoms.", "The remaining notes are on the crystal's structure and ground state.", "r²SCAN can choose the wrong magnetic order, or give one to a crystal that really has none."], "caution": "The crystal's structure or ground state is in some doubt; see the notes after the results.", "structure": {"cell": {"a": 7.391, "c": 18.19}, "sites": [["Ga", "3a", 0, 0, 0], ["Cr", "3a", 0, 0, 0.3777], ["Ti", "9b", 0.1879, 0.8121, 0.1995], ["Se", "3a", 0, 0, 0.1321], ["Se", "3a", 0, 0, 0.6242], ["Se", "9b", 0.1671, 0.8329, 0.453], ["Se", "9b", 0.1787, 0.8213, 0.9528]], "relaxed_in": "r²SCAN", "starting_structure": "a guess, made by putting other elements into another crystal's structure, and relaxing or resizing it with learned potentials"}, "values": {"mean_charges_e": {"Ga": 1.09, "Cr": 1.26, "Ti": 1.64, "Se": -0.91}, "charges_of_unlike_sites_e": {"Se1": -0.94, "Se2": -0.94, "Se3": -0.89, "Se4": -0.9}, "mean_basin_volumes_Å3": {"Ga": 15.1, "Cr": 10.8, "Ti": 10.2, "Se": 28.8}}, "ground_state": {"method": "r²SCAN", "program": "our DFT code", "energy_above_hull_meV_per_atom": 1, "magnetic_order": "antiferromagnetic"}, "notes_on_the_results": {"notes": ["The remaining notes are on the crystal's structure and ground state.", "In its magnetic order, a distortion shifts atoms by up to 0.06 Å, which is averaged out in the structure that is given.", "Calculated moments can open a gap as narrow as this crystal's in one that is really a metal, as r²SCAN's do in TaSe₂, though a real gap may also be wider."]}, "run_times": {"this_property": ["Our DFT code, r²SCAN single point with Bader charges (26 atoms, 72 k-points, spin-polarised): 2.4 min on 16 vCPUs (AMD EPYC)."]}}